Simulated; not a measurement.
{"what": "One Ar atom of 50 eV hits a free monolayer of h-BN, at 75° from the normal, as an ion from a plasma would", "aimed_at": "point 1 of an evenly scattered sequence, travelling at 198° from the x axis", "series": "Other records change one of the energy, the projectile, the angle, the aim and the surface.", "method": "Born–Oppenheimer dynamics on r²SCAN forces from plane-wave PAW DFT in VASP, at a cutoff of 400 eV, with the PAW files B_GW, N_GW_new and Ar_GW, the Γ point, Gaussian smearing of 0.08 eV and no dipole correction. Our script moved the atoms by velocity Verlet, with a varying time step. The slab was relaxed in r²SCAN, to forces of 0.01 eV/Å, and starts at rest, with no thermal or zero-point motion. The Ar arrives as a neutral atom with 50 eV far from the surface, and stands for an ion that has been neutralised on its way in. Atoms over 8.1 Å to the side of the first contact have a weak friction, which takes up what would have spread sideways, unless the projectile has touched them or they're off their sites. Spin-polarised states are tried as atoms come loose. They're also tried every 70 steps while a bond is broken. If a trial's state is lower, and the atom or group that gains the moment is loose, that gets the difference back as motion, having been pulled back by too high a state. Otherwise the difference is lost. Whatever comes clear of the slab is taken out of the cell, and its energy is corrected for the rest of its way by calculating it and the slab apart. The run ends 60 fs after the last atom had 1 eV or was on its way out, or at a limit of time or steps. It goes on for up to 510 fs after the hardest collision while a halogen, or a projectile heavier than He, is driven in and most of the energy is potential, since it may then rebound. If a bond has changed, or the slab has gained or lost an atom, it's then relaxed with its back held, which is a sudden quench.", "surface": "The sheet has the bulk crystal's lattice, and hangs free. The cell is B₇₅N₇₅, over 406 Å², and 0.0 Å thick.", "known_errors": "This is one trajectory, and no yield or mean. The first collision changes smoothly with the aim and the energy, but what leaves and what damage stays can change wholly with a shift of a few tenths of an Å, as a real surface's vibrations would bring. The surface is undamaged, where one under a plasma is soon disordered. The electrons stay in their ground state, so an ion's neutralisation energy and any heating of the electrons are left out. The usual cells' sizes and frictions were tested with the learned potential NEP89 and a ZBL repulsion, on 780 impacts of Ar at 25 to 75 eV on 13 surfaces, against cells of about 800 to 1,500 atoms, which for the amorphous ones were wider but no deeper. The projectile's fate was the same in 97%, and the energy that it kept differed by a mean 0.4% of the impact's. Where either cell lost an atom off its top, both lost as many in about 70%. The counts of broken bonds differed by 28% of their mean. The sheet has no substrate, which would stiffen it, and could catch or send back what passes through. This sort of impact hasn't been checked against measurements.", "depths": "Depths count down from the host's top, which is the highest atom of its own elements in the slab at rest, outside any loose molecule, and are negative above that. Bonds are judged by distance.", "first_atoms_near_the_line_of_flight_in_r²SCAN": [{"atom": "N", "depth_Å": 0.0, "off_the_line_by_Å": 1.75, "bonded_to": "3 B", "its_shortest_bond_Å": 1.44, "Bader_charge_e": -2.22}, {"atom": "B", "depth_Å": 0.0, "off_the_line_by_Å": 1.78, "bonded_to": "3 N", "its_shortest_bond_Å": 1.44, "Bader_charge_e": 2.22}, {"atom": "N", "depth_Å": 0.0, "off_the_line_by_Å": 1.31, "bonded_to": "3 B", "its_shortest_bond_Å": 1.44, "Bader_charge_e": -2.22}, {"atom": "B", "depth_Å": 0.0, "off_the_line_by_Å": 1.24, "bonded_to": "3 N", "its_shortest_bond_Å": 1.44, "Bader_charge_e": 2.22}], "outcome_in_r²SCAN": "The Ar is reflected, and keeps 45.53 eV (91.1% of its energy). Nothing else leaves within 174 fs. No bond is left broken or new.", "the_trajectory_in_r²SCAN": {"fs": 174, "steps": 158, "the_projectile's_greatest_depth_Å": -1.91, "its_closest_approaches_Å": {"B": 2.17, "N": 2.09}, "what_came_clear": [{"what": "Ar", "through": "the top", "clear_after_fs": 112, "kinetic_energy_far_away_eV": 45.53, "degrees_from_the_normal": 76, "turned_by_degrees": 29, "cost_of_the_rest_of_its_way_when_taken_out_eV": 0.03}], "greatest_kinetic_energy_of_one_of_the_slab's_atoms_eV": {"B": {"in_the_trajectory": 0.42, "from_a_head-on_collision_of_two_free_atoms": 33.52}, "N": {"in_the_trajectory": 1.31, "from_a_head-on_collision_of_two_free_atoms": 38.44}}, "where_the_energy_is_at_the_end_eV": {"the_motion_of_all_that_left": 45.53, "the_motion_of_all_that_stayed": 2.04, "potential_energy": 2.17, "taken_up_by_friction": 0.25, "lost_by_the_total's_error": 0.0}, "some_steps": {"columns": ["fs", "the projectile's depth, Å", "its kinetic energy, eV", "its nearest atom, Å", "the slab's kinetic energy, eV", "the potential energy, eV"], "rows": [[0.8, -3.39, 50.03, "N 3.46", 0.0, -0.03], [5.0, -3.22, 50.03, "B 3.42", 0.0, -0.02], [9.2, -3.05, 49.99, "N 3.18", 0.0, 0.01], [13.4, -2.89, 49.92, "B 2.96", 0.0, 0.08], [17.6, -2.72, 49.82, "B 2.82", 0.0, 0.18], [21.8, -2.56, 49.63, "N 2.74", 0.01, 0.36], [26.0, -2.41, 49.29, "B 2.53", 0.03, 0.69], [30.2, -2.26, 48.88, "B 2.29", 0.07, 1.05], [40.4, -1.99, 46.38, "N 2.09", 0.72, 2.91], [47.3, -1.92, 45.93, "B 2.22", 1.8, 2.27], [69.3, -2.21, 44.7, "B 2.43", 2.62, 2.68], [87.0, -2.78, 45.37, "N 2.83", 2.65, 1.98], [108.9, -3.57, 45.56, "B 3.70", 2.47, 1.95], [149.2, null, null, null, 2.35, 1.98]]}}, "the_hardest_collision": {"about": "The step with the greatest force on the projectile, before anything had left. Its potential energy counts from the slab at rest and the projectile far away, and is a single point in each method on r²SCAN's structures.", "fs": 40.4, "depth_Å": -1.99, "nearest_atom": "N", "distance_Å": 2.09, "r²SCAN_force_eV_per_Å": 9.2, "the_projectile's_kinetic_energy_eV": 46.38, "potential_energy_eV": {"r²SCAN": 2.91, "r²SCAN+rVV10": 2.79, "PBEsol": 2.67, "RPBE": 3.25, "HSE06": 2.98}, "the_methods'_spread": "0.58 eV, which is 1% of the impact's energy"}, "starting_structure": {"about": "36 atoms at and beneath the first contact, relaxed in r²SCAN. All places are in Cartesian Å, with x and y from the aim, and z from the host's top. The line of flight crosses x = y = 0 at z = 2.00.", "cell": [[18.754, -10.828, 0.0], [0.0, 21.655, 0.0], [0.0, 0.0, 14.0]], "r²SCAN_gap_on_these_k-points_eV": 5.44, "atoms": ["B 0.60 0.39 0.00", "N 1.85 -0.33 0.00", "N 0.60 1.84 0.00", "N -0.65 -0.33 0.00", "B 3.10 0.39 0.00", "B 1.85 -1.77 0.00", "B 1.85 2.56 0.00", "N 3.10 1.84 0.00", "B -0.65 -1.77 0.00", "B -0.65 2.56 0.00", "N 0.60 -2.50 0.00", "B -1.90 0.39 0.00", "N 4.35 -0.33 0.00", "N -1.90 1.84 0.00", "N 3.10 -2.50 0.00", "N 1.85 4.00 0.00", "B 4.35 -1.77 0.00", "B 4.35 2.56 0.00", "N -0.65 4.00 0.00", "N -1.90 -2.50 0.00", "N -3.15 -0.33 0.00", "B 0.60 -3.94 0.00", "B 0.60 4.72 0.00", "B 5.60 0.39 0.00", "N 5.60 1.84 0.00", "B 3.10 -3.94 0.00", "B -3.15 -1.77 0.00", "B 3.10 4.72 0.00", "B -3.15 2.56 0.00", "N 4.35 4.00 0.00", "N 1.85 -4.66 0.00", "B -1.90 -3.94 0.00", "B -1.90 4.72 0.00", "N 5.60 -2.50 0.00", "N -0.65 -4.66 0.00", "B -4.40 0.39 0.00"]}, "run_times": ["r²SCAN relaxation in VASP (150 atoms): 1,069 s on 32 vCPUs (AMD EPYC).", "single points of a free atom or molecule in VASP, in several spin states (r²SCAN) (1 atoms): 32 s on 16 vCPUs (AMD EPYC).", "a leg of a r²SCAN trajectory in VASP, 2 runs (151 atoms): 2,040 to 7,252 s each on 32 vCPUs (AMD EPYC).", "single points in VASP (r²SCAN, r²SCAN+rVV10, PBEsol, RPBE), 2 runs (150 to 151 atoms): 279 to 364 s each on 32 vCPUs (AMD EPYC, Intel Xeon).", "single points of a free atom or molecule in VASP, in several spin states (r²SCAN, r²SCAN+rVV10, PBEsol, RPBE) (1 atoms): 54 s on 16 vCPUs (AMD EPYC).", "r²SCAN single point in VASP, with Bader's charges by critic2 (150 atoms): 297 s on 32 vCPUs (Intel Xeon).", "single points in VASP (r²SCAN, HSE06), 2 runs (150 to 151 atoms): 950 to 1,042 s each on 32 vCPUs (AMD EPYC).", "single points of a free atom or molecule in VASP, in several spin states (r²SCAN, HSE06) (1 atoms): 52 s on 16 vCPUs (AMD EPYC)."]}